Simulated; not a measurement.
{"material": "I-42d ZnSnSb₂(110) on F-43m ScPdSb(110)", "family": "junctions of semiconductors and insulators", "design": {"substrate": "ScPdSb", "film": "ZnSnSb2", "fit": 1}, "method": "One abrupt interface between two stoichiometric slabs in vacuum, at 0 K, with the film strained to the substrate. Indices are on the axes of each space group's standard setting. Each crystal was relaxed beforehand in r²SCAN+rVV10 in VASP. The learned potential PET-MAD ranked its faces and endings, and with D3 chose the arrangement, and but for magnetic metals and some other magnets set the film's thinning and inner displacements and each slab's far face, which DFT holds as they are. r²SCAN+rVV10 in our DFT code (PAW, 480 eV, dipole correction) relaxed up to 6 Å on each side of the interface, and the same atoms of each slab alone, for up to three pairs of endings. The values are those of the pair with the highest work of separation less the cost of its two cuts, which is the potential's less what the bare slabs gain in DFT. Band edges are those of the unstrained bulk crystals in HSE06, plus any spin–orbit shift from r²SCAN in VASP, lined up by the atoms' potentials in each slab's middle, and followed to the interface along any field there.", "check_against_measurements": {"summary": "The valence offsets were compared with published measurements on 103 pairs, whatever face was measured, and the conduction offsets on 40, many of them derived from measured gaps. They were 0.91 and 0.93 eV off (root mean square). Half of the valence offsets were within 0.38 eV, but 19 missed by over 1 eV, and the worst by 3.9 eV. Sorted afterwards, those with a face that is said to be made neutral by a partly filled plane, or with a warning of a field, did no better than predicting no change, and those with a gap of over 6 eV were about 1.2 eV off. The work and the dipole are unchecked. About a fifth of the library was added after this comparison: most of its magnets, ordered alloys and semimetals, every crystal of over 24 atoms, and those with Pr, Nd or a noble gas.", "properties": {"valence offset": {"bar": "missed, with a mean error in a change of 0.92 eV, against a bar of 0.35 and 1.76 for predicting no change", "least_change_taken_as_resolved": "0.95 eV"}, "conduction offset": {"bar": "missed, with a mean error in a change of 0.70 eV, against a bar of 0.35 and 1.42 for predicting no change", "least_change_taken_as_resolved": "0.95 eV"}}}, "known_limit": "Our DFT code often warns that a k-mesh, which is shifted off Γ, lacks the crystal's symmetry. For 107 bulk crystals with that warning, the HSE06 gaps were within 0.1 eV of VASP's. Its effect on the slabs is untested.", "warnings": ["Nothing tests how far the two crystals would react in time, or whether this interface could be grown. Other faces, endings or oxygen contents can give very different values."], "caution": "Some of these results are doubtful; see the notes after them.", "substrate": {"formula": "ScPdSb", "space_group": "F-43m", "lattice_lengths_A": [6.328, 6.328, 6.328], "face": "(110)", "cells_in_the_ending": 1, "outer_planes_before_relaxing": "ScPdSb, ScPdSb at 2.2 Å", "on_the_relaxed_bare_face": "each element's outermost atom lies at a depth of 0.0 Å for Sb, 0.3 Å for Sc and 0.3 Å for Pd", "hse06_gap_eV": 0.4, "r2scan_rvv10_gap_without_spin_orbit_coupling_eV": 0.33, "spin_orbit_coupling_included": true, "bare_ionisation_energy_eV": 3.99, "bare_electron_affinity_eV": 3.59}, "film": {"formula": "ZnSnSb2", "space_group": "I-42d", "lattice_lengths_A": [6.287, 6.287, 12.616], "face": "(110)", "cells_in_the_ending": 1, "outer_planes_before_relaxing": "ZnSnSb₂, ZnSnSb₂ at 2.3 Å", "on_the_relaxed_bare_face": "each element's outermost atom lies at a depth of 0.0 Å for Sb, 0.8 Å for Sn and 0.8 Å for Zn", "note": "The lattice lengths are the unstrained crystal's, and the bare levels the strained film's.", "hse06_gap_eV": 0.36, "r2scan_rvv10_gap_without_spin_orbit_coupling_eV": 0.23, "spin_orbit_coupling_included": true, "bare_ionisation_energy_eV": 4.62, "bare_electron_affinity_eV": 4.26}, "fit": "1 cell of ZnSnSb₂(110) on 2 of ScPdSb(110), with [1-11] along [1-1-2], in 56.6 Å² and 100 atoms; the film is strained by +0.7% and +0.3% in the plane and −0.2% along its normal", "values": {"valence_offset_eV": -0.43, "conduction_offset_eV": -0.47, "work_of_separation_J_per_m2": 1.83, "shortest_distance_across_A": 2.68, "interface_dipole_eV": 0.2, "alignment": "a broken gap (type III), with the lower conduction edge in ZnSnSb₂ and the higher valence edge in ScPdSb"}, "standard_errors": {"valence_offset_eV": 0.2, "conduction_offset_eV": 0.2, "interface_dipole_eV": 0.2}, "definitions": {"valence_offset_eV": "The film's valence edge less the substrate's.", "conduction_offset_eV": "The film's conduction edge less the substrate's.", "work_of_separation_J_per_m2": "The energy to part the interface into two relaxed slabs, with the film still strained.", "shortest_distance_across_A": "The shortest distance between an atom of the substrate and one of the film.", "interface_dipole_eV": "How far joining raises the film's levels against the substrate's, from where a common vacuum level puts them.", "standard_errors": "Rough allowances for tied endings, a field in a slab, charge in r²SCAN's bands or a semimetal's gap on the k-mesh. They aren't statistical, and leave out the method's own error."}, "search": ["the learned potential PET-MAD, with D3's dispersion, relaxed 32 placings, and has a work of separation of 1.85 J/m² for this one", "ScPdSb ends, before relaxing and in one cell of its face, in ScPdSb, ScPdSb at 2.2 Å", "ZnSnSb₂ ends, before relaxing and in one cell of its face, in ZnSnSb₂, ZnSnSb₂ at 2.3 Å"], "other_endings": [], "bonding": "shortest distance across 2.68 Å (Zn–Sb, the film's atom first); contacts within 1.17 times their covalent radii and 0.7 Å of both atoms' shortest: Zn–Sb 1.8 per nm² at 2.68 Å, Sb–Pd 3.5 per nm² at 2.72 Å, Zn–Sc 1.8 per nm² at 2.83 Å, Sn–Sb 1.8 per nm² at 2.83 Å, Sn–Sc 1.8 per nm² at 3.04 Å, Sb–Sc 7.1 per nm² at 3.07–3.23 Å", "structure": {"cell_A": [[4.475, 6.328, 0.0], [-4.475, 6.328, 0.0], [0.0, 0.0, 56.0]], "symbols": "Sc Pd Sb Sc Pd Sb Sc Pd Sb Sc Pd Sb Sc Pd Sb Sc Pd Sb Sc Pd Sb Sc Pd Sb Sc Pd Sb Sc Pd Sb Sc Pd Sb Sc Pd Sb Sc Pd Sb Sc Pd Sb Sc Pd Sb Sc Pd Sb Sc Pd Sb Sc Pd Sb Sc Pd Sb Sc Pd Sb Sb Zn Sn Sb Sb Zn Sn Sb Sb Zn Sn Sb Sb Zn Sn Sb Sb Zn Sn Sb Sb Zn Sn Sb Sb Zn Sn Sb Sb Zn Sn Sb Sb Zn Sn Sb Sb Zn Sn Sb", "substrate_atoms": 60, "positions_from_the_learned_potential_A": [[-2.23, 9.43, 6.94], [0.01, 1.5, 6.92], [-2.23, 6.23, 6.65], [0.0, 12.65, 9.01], [2.24, 4.74, 9.07], [0.0, 3.17, 9.04], [2.24, 3.16, 11.28], [0.0, 1.58, 11.28], [-2.24, 6.33, 11.28], [-4.47, 6.33, 13.52], [2.24, 4.75, 13.52], [-0.0, 3.16, 13.52], [2.24, 3.16, 15.75], [-0.0, 1.58, 15.75], [-2.24, 6.33, 15.75], [-0.0, 0.0, 17.99], [2.24, 4.75, 17.99], [0.0, 3.16, 17.99], [-2.24, 9.49, 20.23], [0.0, 1.58, 20.23], [-2.24, 6.33, 20.23], [-4.47, 6.33, 22.46], [2.24, 4.74, 22.45], [0.0, 3.16, 22.46], [-2.21, 9.5, 24.71], [0.0, 1.58, 24.69], [-2.23, 6.32, 24.67], [0.02, 12.6, 26.87], [2.25, 4.78, 26.91], [0.01, 3.26, 26.84], [2.24, 9.43, 6.94], [0.01, 7.83, 6.92], [2.25, 6.23, 6.65], [0.0, 6.32, 9.01], [-2.24, 4.74, 9.07], [0.0, 9.5, 9.04], [-2.24, 3.16, 11.28], [-0.0, 7.91, 11.28], [2.24, 6.33, 11.28], [0.0, 6.33, 13.52], [-2.24, 4.75, 13.52], [-0.0, 9.49, 13.52], [-2.24, 3.16, 15.75], [0.0, 7.91, 15.75], [2.24, 6.33, 15.75], [-0.0, 6.33, 17.99], [-2.24, 4.75, 17.99], [0.0, 9.49, 17.99], [-2.24, 3.16, 20.23], [0.0, 7.91, 20.23], [2.24, 6.33, 20.23], [0.0, 6.32, 22.44], [-2.24, 4.74, 22.45], [-0.0, 9.5, 22.44], [2.22, 9.49, 24.7], [-0.0, 7.91, 24.65], [2.24, 6.33, 24.68], [-0.02, 6.38, 26.88], [-2.25, 4.75, 26.89], [0.0, 9.49, 26.92], [-0.08, 3.13, 49.31], [-2.32, 4.4, 48.56], [2.3, 4.43, 48.57], [0.06, 9.38, 49.35], [-2.1, 6.47, 46.98], [-0.01, 8.12, 47.01], [0.0, 1.68, 46.88], [2.09, 6.5, 46.72], [-0.11, 9.6, 44.79], [2.24, 4.86, 44.66], [-2.23, 4.85, 44.66], [0.12, 3.28, 44.54], [2.36, 6.44, 42.56], [0.0, 1.69, 42.44], [0.01, 8.02, 42.44], [-2.35, 6.44, 42.32], [-0.11, 3.28, 40.34], [-2.23, 4.86, 40.22], [2.24, 4.85, 40.22], [0.12, 9.61, 40.1], [-2.11, 6.44, 38.12], [0.0, 8.02, 38.0], [0.01, 1.69, 38.0], [2.12, 6.44, 37.88], [-0.11, 9.61, 35.9], [2.24, 4.86, 35.78], [-2.23, 4.85, 35.78], [0.12, 3.28, 35.66], [2.37, 6.45, 33.7], [0.02, 1.67, 33.6], [0.01, 8.01, 33.58], [-2.34, 6.45, 33.45], [-0.12, 3.34, 31.56], [-2.25, 4.9, 31.34], [2.26, 4.84, 31.39], [0.14, 9.61, 31.25], [-2.14, 6.28, 29.12], [-0.08, 8.05, 29.18], [0.08, 1.77, 29.26], [2.15, 6.43, 29.06]], "relaxed_positions_A": [[-2.23, 9.43, 6.94], [0.01, 1.5, 6.92], [-2.23, 6.23, 6.65], [0.0, 12.65, 9.01], [2.24, 4.74, 9.07], [0.0, 3.17, 9.04], [2.24, 3.16, 11.28], [0.0, 1.58, 11.28], [-2.24, 6.33, 11.28], [-4.47, 6.33, 13.52], [2.24, 4.75, 13.52], [0.0, 3.16, 13.52], [2.24, 3.16, 15.75], [0.0, 1.58, 15.75], [-2.24, 6.33, 15.75], [0.0, 0.0, 17.99], [2.24, 4.75, 17.99], [0.0, 3.16, 17.99], [-2.24, 9.49, 20.23], [0.0, 1.58, 20.23], [-2.24, 6.33, 20.23], [-4.48, 6.33, 22.46], [2.24, 4.74, 22.46], [0.0, 3.16, 22.47], [-2.22, 9.5, 24.72], [0.0, 1.58, 24.7], [-2.23, 6.33, 24.66], [0.02, 12.59, 26.87], [2.23, 4.8, 26.89], [-0.0, 3.26, 26.86], [2.24, 9.43, 6.94], [0.01, 7.83, 6.92], [2.25, 6.23, 6.65], [0.0, 6.32, 9.01], [-2.24, 4.74, 9.07], [0.0, 9.5, 9.04], [-2.24, 3.16, 11.28], [0.0, 7.91, 11.28], [2.24, 6.33, 11.28], [0.0, 6.33, 13.52], [-2.24, 4.75, 13.52], [0.0, 9.49, 13.52], [-2.24, 3.16, 15.75], [0.0, 7.91, 15.75], [2.24, 6.33, 15.75], [0.0, 6.33, 17.99], [-2.24, 4.75, 17.99], [0.0, 9.49, 17.99], [-2.24, 3.16, 20.23], [0.0, 7.91, 20.23], [2.24, 6.33, 20.23], [0.0, 6.33, 22.45], [-2.24, 4.74, 22.45], [-0.0, 9.49, 22.45], [2.21, 9.49, 24.7], [-0.0, 7.91, 24.67], [2.23, 6.33, 24.67], [-0.03, 6.4, 26.91], [-2.24, 4.78, 26.86], [-0.0, 9.5, 26.94], [-0.07, 3.13, 49.33], [-2.31, 4.4, 48.58], [2.31, 4.43, 48.59], [0.07, 9.38, 49.37], [-2.09, 6.47, 47.0], [0.0, 8.13, 47.03], [0.01, 1.68, 46.9], [2.1, 6.5, 46.74], [-0.1, 9.6, 44.81], [2.25, 4.86, 44.68], [-2.22, 4.86, 44.68], [0.13, 3.28, 44.56], [2.37, 6.45, 42.58], [0.01, 1.69, 42.46], [0.01, 8.02, 42.46], [-2.34, 6.45, 42.34], [-0.1, 3.28, 40.35], [-2.22, 4.86, 40.24], [2.25, 4.86, 40.24], [0.13, 9.61, 40.12], [-2.1, 6.45, 38.14], [0.01, 8.02, 38.02], [0.01, 1.69, 38.02], [2.13, 6.45, 37.9], [-0.1, 9.61, 35.92], [2.25, 4.86, 35.8], [-2.22, 4.86, 35.8], [0.13, 3.28, 35.68], [2.37, 6.45, 33.72], [0.02, 1.67, 33.62], [0.01, 8.02, 33.59], [-2.33, 6.44, 33.47], [-0.11, 3.33, 31.58], [-2.24, 4.9, 31.34], [2.27, 4.86, 31.39], [0.14, 9.62, 31.26], [-2.15, 6.27, 29.13], [-0.09, 8.07, 29.2], [0.09, 1.78, 29.28], [2.17, 6.44, 29.06]], "largest_force_eV_per_A": 0.039}, "notes_on_the_results": {"warnings": ["The slab of ZnSnSb₂ carries a field, by which its levels are put 0.17 eV lower at the interface than in its middle. The values are less sure for that.", "r²SCAN all but closes ZnSnSb₂'s gap, so its edges are less sure.", "In r²SCAN's narrower gaps the two crystals' bands overlap, so charge that passes between them may make the offsets too small."]}, "run_times": ["structure search with the learned potential PET-MAD and D3 (100 atoms): 161 s on 16 vCPUs (AMD EPYC).", "r²SCAN+rVV10 potentials and edges of a bulk crystal in our DFT code, 2 runs (3 to 8 atoms): 10 s each on 16 vCPUs (AMD EPYC, Intel Xeon).", "HSE06 band edges of a bulk crystal in our DFT code, 2 runs (3 to 8 atoms): 9 to 34 s each on 16 vCPUs (AMD EPYC, Intel Xeon).", "r²SCAN+rVV10 relaxation of a slab in our DFT code, 3 runs (40 to 100 atoms): 31 to 92 s each on 16 vCPUs (AMD EPYC).", "r²SCAN+rVV10 single point of a slab in our DFT code, 3 runs (40 to 100 atoms): 34 to 223 s each on 16 vCPUs (AMD EPYC)."]}